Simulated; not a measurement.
{"material": "amorphous As₄₃Se₅₇", "family": "chalcogenide glasses", "design": {"Ge": 0, "As": 43, "Sb": 0, "Si": 0, "Ga": 0, "chalcogens": {"Se": 100}}, "nominal_atomic_percent": {"As": 43, "Se": 57.0}, "method": "One small cell of this glass, which a learned potential quenched from the melt. r²SCAN-D3 in the DFT code relaxed the atoms without spin, in a cell whose volume the potential had set, and HSE06 was run on the result. A gap lies between a cell's highest filled and lowest empty levels at Γ. The gap without tail states leaves about four orbitals per hundred atoms out of each band. The formation energy is from the elements' crystals, with no correction. The quench is many orders of magnitude faster than any real melt's, and the glass has no hydrogen or pores, so a deposited film may be denser or lighter. This composition may crystallise or unmix when it is really melted. In tests r²SCAN-D3 lowered the potential's resting cells by 20 to 75 meV/atom, so the potential's structures are approximate.", "check_against_measurements": "None of these values has been checked against measurements.", "atoms_in_the_cell": {"As": 34, "Se": 45}, "shows_crystalline_order": false, "formation_energy_ev_per_atom": -0.024, "r2scan_gap_ev": 0.759, "r2scan_gap_without_tail_states_ev": 1.644, "hse06_gap_ev": 1.159, "hse06_gap_without_tail_states_ev": 2.133, "relaxation": {"converged": true, "steps": 19, "energy_change_ev": -2.232, "largest_force_left_ev_per_angstrom": 0.047}, "structure_from_the_learned_potential": {"cubic_cell_side_angstrom": 13.366, "positions_angstrom": {"As": [[3.097, 2.735, 6.148], [7.866, 11.375, 7.442], [11.139, 5.034, 4.804], [9.796, 8.694, 11.808], [11.38, 0.273, 4.075], [9.491, 5.323, 10.51], [4.967, 10.209, 1.369], [11.668, 7.823, 10.271], [1.39, 1.452, 9.685], [7.722, 0.472, 4.63], [5.82, 4.656, 7.169], [9.336, 6.083, 8.104], [3.143, 1.292, 12.852], [0.561, 11.277, 3.411], [1.358, 5.255, 4.89], [4.139, 12.726, 4.214], [8.678, 2.95, 1.41], [6.449, 8.121, 6.573], [12.558, 11.246, 12.458], [8.453, 9.21, 1.94], [2.393, 10.782, 6.904], [0.893, 2.434, 13.243], [1.199, 12.955, 6.563], [11.732, 9.8, 1.055], [7.768, 5.851, 3.465], [10.253, 12.365, 9.825], [5.543, 3.997, 13.093], [2.611, 8.597, 12.171], [1.69, 12.744, 1.74], [1.998, 7.576, 8.386], [0.777, 4.18, 2.627], [8.679, 11.236, 3.631], [8.544, 1.815, 11.277], [3.509, 6.415, 1.631]], "Se": [[0.594, 9.269, 7.146], [7.933, 11.715, 9.827], [0.053, 13.069, 8.661], [7.614, 3.826, 10.256], [13.032, 2.254, 11.2], [9.746, 6.932, 4.276], [2.769, 10.577, 4.35], [0.567, 6.248, 9.63], [3.705, 4.019, 8.108], [3.272, 0.6, 7.297], [4.357, 7.023, 12.795], [10.427, 10.116, 4.881], [3.643, 10.698, 12.768], [11.299, 12.029, 5.915], [13.128, 0.637, 1.051], [6.983, 0.203, 6.87], [5.188, 12.517, 2.055], [8.286, 5.327, 1.154], [8.101, 7.07, 11.403], [7.125, 10.286, 0.254], [1.15, 6.093, 1.204], [4.159, 4.087, 1.71], [2.441, 0.895, 3.437], [3.964, 3.059, 11.473], [11.761, 4.249, 2.439], [4.308, 7.658, 5.53], [0.726, 3.267, 6.126], [5.753, 10.213, 7.515], [10.554, 8.201, 8.173], [9.691, 1.716, 5.05], [12.684, 10.016, 10.374], [2.456, 13.194, 11.102], [10.413, 12.312, 12.241], [3.21, 9.081, 9.884], [4.854, 5.434, 5.045], [10.055, 1.39, 9.424], [6.021, 6.683, 8.454], [10.136, 2.782, 12.846], [10.121, 12.586, 2.27], [0.532, 9.361, 1.978], [12.851, 6.679, 5.156], [11.242, 7.649, 0.098], [6.639, 1.959, 0.498], [10.879, 4.418, 7.523], [6.71, 8.009, 3.035]]}}, "structure_relaxed_by_dft": {"cubic_cell_side_angstrom": 13.366, "positions_angstrom": {"As": [[3.269, 2.674, 6.091], [7.566, 11.5, 7.494], [11.171, 4.753, 4.839], [10.018, 8.631, 11.956], [10.41, 0.621, 4.048], [9.547, 5.328, 10.367], [5.157, 10.063, 1.234], [11.596, 8.395, 10.05], [1.488, 1.435, 9.524], [6.333, 1.261, 5.224], [5.871, 4.699, 7.402], [9.298, 6.063, 8.004], [3.345, 0.989, 12.644], [0.648, 11.335, 3.446], [1.402, 5.092, 4.629], [4.954, 12.701, 4.1], [9.006, 2.937, 1.334], [6.202, 8.243, 6.974], [12.58, 11.473, 12.415], [8.555, 9.032, 2.05], [2.122, 10.727, 6.847], [1.181, 2.195, 13.139], [1.034, 12.958, 6.325], [11.836, 9.913, 0.94], [7.786, 5.609, 3.382], [10.237, 12.4, 9.764], [5.756, 4.013, 13.229], [2.671, 8.601, 12.198], [2.086, 12.654, 1.894], [1.546, 7.512, 8.501], [0.853, 4.055, 2.409], [8.347, 11.001, 3.627], [8.601, 1.851, 11.195], [3.617, 6.519, 1.555]], "Se": [[0.299, 9.216, 7.22], [7.943, 11.652, 9.862], [13.25, 0.037, 8.381], [7.642, 3.885, 10.255], [13.176, 1.76, 11.238], [9.637, 6.592, 4.592], [2.573, 10.355, 4.5], [13.198, 6.621, 9.97], [3.78, 3.755, 8.187], [3.193, 0.4, 7.001], [4.382, 6.945, 12.633], [10.335, 10.287, 4.824], [3.999, 10.64, 12.561], [10.486, 12.354, 5.909], [0.172, 0.597, 1.359], [6.624, 0.355, 7.413], [5.884, 12.29, 1.877], [8.639, 5.319, 1.145], [8.307, 7.141, 11.396], [7.294, 9.8, 0.155], [1.307, 6.035, 1.085], [4.527, 4.292, 1.923], [3.219, 0.87, 3.372], [4.191, 3.032, 11.668], [11.917, 4.358, 2.14], [4.123, 7.712, 5.874], [0.908, 3.112, 5.949], [5.495, 10.31, 7.931], [10.372, 8.378, 8.058], [8.547, 2.023, 4.676], [12.973, 10.327, 10.348], [2.817, 13.139, 10.681], [10.311, 12.283, 12.17], [3.03, 8.943, 9.839], [5.103, 5.689, 5.282], [10.096, 1.402, 9.356], [5.766, 6.642, 8.783], [10.268, 2.794, 12.645], [9.605, 12.613, 2.292], [0.564, 9.426, 1.966], [12.893, 6.41, 5.119], [11.643, 7.661, 0.075], [6.829, 2.018, 0.66], [10.883, 4.481, 7.475], [6.81, 7.81, 3.181]]}}, "run_times": ["a learned potential's quench at 0.5 K/ps in LAMMPS, 4 melts to a run, 4 runs (400 atoms): 5,788 to 6,072 s each on 4 vCPUs (AMD EPYC).", "a learned potential's quench of 6 small cells in LAMMPS (79 atoms): 266 s on 4 vCPUs (AMD EPYC).", "r²SCAN-D3 relaxation, 6 runs (79 atoms): 131 to 376 s each on 16 vCPUs (AMD EPYC, Intel Xeon).", "r²SCAN-D3 single point, 6 runs (79 atoms): 8 to 22 s each on 16 vCPUs (AMD EPYC, Intel Xeon).", "HSE06 single point, 6 runs (79 atoms): 29 to 71 s each on 16 vCPUs (AMD EPYC, Intel Xeon)."]}